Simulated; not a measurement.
{"material": "R-3 ZnTiO₃(10-14) on F-43m ZnTe(110)", "family": "junctions of semiconductors and insulators", "design": {"substrate": "ZnTe", "film": "ZnTiO3", "fit": 1}, "method": "One abrupt interface between two stoichiometric slabs in vacuum, at 0 K, with the film strained to the substrate. Indices are on the axes of each space group's standard setting. Each crystal was relaxed beforehand in r²SCAN+rVV10 in VASP. The learned potential PET-MAD ranked its faces and endings, and with D3 chose the arrangement, and but for magnetic metals and some other magnets set the film's thinning and inner displacements and each slab's far face, which DFT holds as they are. r²SCAN+rVV10 in our DFT code (PAW, 480 eV, dipole correction) relaxed up to 6 Å on each side of the interface, and the same atoms of each slab alone, for up to three pairs of endings. The values are those of the pair with the highest work of separation less the cost of its two cuts, which is the potential's less what the bare slabs gain in DFT. Band edges are those of the unstrained bulk crystals in HSE06, plus any spin–orbit shift from r²SCAN in VASP, lined up by the atoms' potentials in each slab's middle, and followed to the interface along any field there.", "check_against_measurements": {"summary": "The valence offsets were compared with published measurements on 103 pairs, whatever face was measured, and the conduction offsets on 40, many of them derived from measured gaps. They were 0.91 and 0.93 eV off (root mean square). Half of the valence offsets were within 0.38 eV, but 19 missed by over 1 eV, and the worst by 3.9 eV. Sorted afterwards, those with a face that is said to be made neutral by a partly filled plane, or with a warning of a field, did no better than predicting no change, and those with a gap of over 6 eV were about 1.2 eV off. The work and the dipole are unchecked. About a fifth of the library was added after this comparison: most of its magnets, ordered alloys and semimetals, every crystal of over 24 atoms, and those with Pr, Nd or a noble gas.", "properties": {"valence offset": {"bar": "missed, with a mean error in a change of 0.92 eV, against a bar of 0.35 and 1.76 for predicting no change", "least_change_taken_as_resolved": "0.95 eV"}, "conduction offset": {"bar": "missed, with a mean error in a change of 0.70 eV, against a bar of 0.35 and 1.42 for predicting no change", "least_change_taken_as_resolved": "0.95 eV"}}}, "known_limit": "Our DFT code often warns that a k-mesh, which is shifted off Γ, lacks the crystal's symmetry. For 107 bulk crystals with that warning, the HSE06 gaps were within 0.1 eV of VASP's. Its effect on the slabs is untested.", "warnings": ["Nothing tests how far the two crystals would react in time, or whether this interface could be grown. Other faces, endings or oxygen contents can give very different values."], "caution": "Some of these results are doubtful; see the notes after them.", "substrate": {"formula": "ZnTe", "space_group": "F-43m", "lattice_lengths_A": [6.085, 6.085, 6.085], "face": "(110)", "cells_in_the_ending": 1, "outer_planes_before_relaxing": "ZnTe, ZnTe at 2.2 Å", "on_the_relaxed_bare_face": "each element's outermost atom lies at a depth of 0.0 Å for Te and 0.7 Å for Zn", "hse06_gap_eV": 2.03, "r2scan_rvv10_gap_without_spin_orbit_coupling_eV": 1.83, "spin_orbit_coupling_included": true, "bare_ionisation_energy_eV": 5.37, "bare_electron_affinity_eV": 3.34}, "film": {"formula": "ZnTiO3", "space_group": "R-3", "lattice_lengths_A": [5.069, 5.069, 13.822], "face": "(10-14)", "cells_in_the_ending": 1, "outer_planes_before_relaxing": "O, O₂ at 0.7 Å, ZnTi at 1.1 Å, ZnTi at 1.5 Å (the cut goes through a plane of O₂, and leaves it partly filled, with O)", "on_the_relaxed_bare_face": "each element's outermost atom lies at a depth of 0.0 Å for O, 0.9 Å for Ti and 1.2 Å for Zn", "note": "The lattice lengths are the unstrained crystal's, and the bare levels the strained film's.", "hse06_gap_eV": 4.76, "r2scan_rvv10_gap_without_spin_orbit_coupling_eV": 3.45, "spin_orbit_coupling_included": true, "bare_ionisation_energy_eV": 8.33, "bare_electron_affinity_eV": 3.57}, "fit": "2 cells of ZnTiO₃(10-14) on 3 of ZnTe(110), with [20-2-1] along [1-1-2], in 78.6 Å² and 194 atoms; the film is strained by +4.0% and +0.1% in the plane and −1.4% along its normal", "values": {"valence_offset_eV": -2.97, "conduction_offset_eV": -0.25, "work_of_separation_J_per_m2": 0.55, "shortest_distance_across_A": 1.98, "interface_dipole_eV": -0.01, "alignment": "staggered (type II), with the lower conduction edge in ZnTiO₃ and the higher valence edge in ZnTe"}, "standard_errors": {}, "definitions": {"valence_offset_eV": "The film's valence edge less the substrate's.", "conduction_offset_eV": "The film's conduction edge less the substrate's.", "work_of_separation_J_per_m2": "The energy to part the interface into two relaxed slabs, with the film still strained.", "shortest_distance_across_A": "The shortest distance between an atom of the substrate and one of the film.", "interface_dipole_eV": "How far joining raises the film's levels against the substrate's, from where a common vacuum level puts them."}, "search": ["the learned potential PET-MAD, with D3's dispersion, relaxed 32 placings, and has a work of separation of 0.57 J/m² for this one", "ZnTe ends, before relaxing and in one cell of its face, in ZnTe, ZnTe at 2.2 Å", "ZnTiO₃ ends, before relaxing and in one cell of its face, in O, O₂ at 0.7 Å, ZnTi at 1.1 Å, ZnTi at 1.5 Å (the cut goes through a plane of O₂, and leaves it partly filled, with O)"], "other_endings": [], "bonding": "shortest distance across 1.98 Å (O–Zn, the film's atom first); contacts within 1.17 times their covalent radii and 0.7 Å of both atoms' shortest: O–Zn 3.8 per nm² at 1.98–2.11 Å, Zn–Te 2.5 per nm² at 2.71–2.81 Å, Ti–Te 1.3 per nm² at 2.89 Å", "structure": {"cell_A": [[4.303, 6.085, 0.0], [-8.606, 6.085, 0.0], [0.0, 0.0, 50.4]], "symbols": "Zn Te Zn Te Zn Te Zn Te Zn Te Zn Te Zn Te Zn Te Zn Te Zn Te Zn Te Zn Te Zn Te Zn Te Zn Te Zn Te Zn Te Zn Te Zn Te Zn Te Zn Te Zn Te Zn Te Zn Te Zn Te Zn Te Zn Te O O O Ti Zn Zn Ti O O O O O O Ti Zn Zn Ti O O O O O O Ti Zn Zn Ti O O O O O O Ti Zn Zn Ti O O O O O O Ti Zn Zn Ti O O O O O O Ti Zn Zn Ti O O O O O O Ti Zn Zn Ti O O O O O O Ti Zn Zn Ti O O O O O O Ti Zn Zn Ti O O O O O O Ti Zn Zn Ti O O O O O O Ti Zn Zn Ti O O O O O O Ti Zn Zn Ti O O O O O O Ti Zn Zn Ti O O O O O O Ti Zn Zn Ti O O O", "substrate_atoms": 54, "positions_from_the_learned_potential_A": [[-4.31, 5.62, 7.29], [-2.15, 10.49, 6.56], [-2.15, 9.14, 8.83], [-4.31, 7.61, 8.93], [-4.3, 12.16, 11.08], [-2.15, 10.63, 11.03], [-2.15, 9.13, 13.2], [-4.3, 7.61, 13.2], [-4.3, 6.09, 15.35], [-2.15, 10.65, 15.35], [-2.15, 9.13, 17.5], [-4.3, 7.61, 17.5], [-4.36, 6.07, 19.67], [-2.19, 10.62, 19.61], [-2.21, 8.85, 21.56], [-4.42, 7.51, 21.88], [-4.45, 5.74, 23.93], [-2.23, 10.33, 23.63], [-4.31, 11.7, 7.29], [2.15, 4.4, 6.56], [2.15, 3.06, 8.83], [-0.0, 1.53, 8.93], [0.0, 6.07, 11.08], [2.15, 4.55, 11.03], [-6.45, 9.13, 13.2], [-0.0, 1.52, 13.2], [0.0, 0.0, 15.35], [2.15, 4.56, 15.35], [2.15, 3.04, 17.5], [-0.0, 1.52, 17.5], [4.28, 6.09, 19.66], [2.17, 4.53, 19.68], [2.11, 3.05, 21.88], [-0.04, 1.56, 21.79], [-4.31, 11.92, 23.64], [2.01, 4.63, 24.0], [-0.01, 5.62, 7.29], [-2.15, 4.4, 6.56], [-2.15, 3.06, 8.83], [-0.0, 7.61, 8.93], [-4.3, 6.07, 11.08], [-2.15, 4.55, 11.03], [-2.15, 3.04, 13.2], [0.0, 7.61, 13.2], [-0.0, 6.09, 15.35], [-2.15, 4.56, 15.35], [-2.15, 3.04, 17.5], [-0.0, 7.61, 17.5], [0.06, 6.1, 19.68], [-2.13, 4.65, 19.6], [-2.08, 3.22, 21.79], [0.12, 7.73, 21.75], [0.04, 6.38, 23.97], [-1.99, 4.84, 23.84], [-4.31, 10.37, 43.84], [-7.82, 6.96, 43.15], [-2.6, 7.85, 43.16], [-0.63, 8.83, 42.89], [-2.79, 5.92, 42.68], [-6.19, 6.14, 42.36], [-3.68, 9.22, 42.58], [-1.95, 10.25, 42.37], [-5.34, 8.17, 42.21], [-4.52, 10.96, 41.37], [-4.18, 6.0, 41.24], [-3.35, 8.67, 40.53], [-6.76, 6.66, 40.43], [-4.93, 7.71, 40.24], [-2.76, 10.74, 40.12], [-1.56, 7.95, 39.88], [-3.65, 4.95, 39.78], [-6.13, 9.01, 39.55], [-5.23, 3.98, 39.49], [-4.44, 6.64, 38.77], [-3.99, 10.83, 38.57], [-7.52, 7.4, 37.85], [-2.3, 8.45, 37.83], [-0.5, 9.46, 37.54], [-2.57, 6.47, 37.46], [-5.71, 6.67, 37.19], [-3.49, 9.76, 37.11], [-5.99, 4.68, 36.82], [-5.07, 8.78, 36.8], [-4.3, 11.44, 36.09], [-3.83, 6.49, 35.89], [-3.06, 9.15, 35.17], [-6.45, 7.16, 35.16], [-4.65, 8.16, 34.87], [-6.72, 5.17, 34.78], [-1.25, 8.41, 34.51], [-3.33, 5.42, 34.43], [-5.83, 9.47, 34.15], [-4.91, 4.44, 34.13], [-4.14, 7.1, 33.41], [-3.67, 11.28, 33.21], [-7.21, 7.85, 32.5], [-1.98, 8.9, 32.48], [-4.49, 3.82, 32.19], [-2.26, 6.92, 32.11], [-5.4, 7.12, 31.84], [-3.17, 10.21, 31.76], [-5.67, 5.13, 31.47], [-4.75, 9.23, 31.45], [-3.98, 11.88, 30.73], [-3.52, 6.95, 30.54], [-2.72, 9.6, 29.81], [-6.11, 7.59, 29.75], [-4.31, 8.63, 29.53], [-6.42, 5.62, 29.44], [-0.89, 8.92, 29.24], [-2.99, 5.89, 29.1], [-5.51, 9.92, 28.82], [-4.59, 4.94, 28.74], [-3.72, 7.59, 28.07], [-7.66, 5.63, 27.87], [-6.92, 8.37, 27.09], [-1.66, 9.45, 27.0], [-4.2, 4.41, 26.81], [-1.71, 7.42, 26.94], [-5.12, 7.67, 26.68], [-3.06, 10.61, 26.39], [-5.0, 5.87, 25.94], [-4.46, 9.55, 26.25], [-8.0, 6.22, 25.47], [-0.01, 7.32, 43.84], [-3.52, 3.92, 43.15], [1.7, 4.81, 43.16], [3.68, 5.79, 42.89], [1.51, 2.88, 42.68], [-1.89, 3.1, 42.36], [0.63, 6.18, 42.58], [2.36, 7.2, 42.37], [-1.04, 5.13, 42.21], [-0.22, 7.92, 41.37], [0.13, 2.95, 41.24], [0.95, 5.63, 40.53], [-2.45, 3.62, 40.43], [-0.62, 4.67, 40.24], [1.55, 7.7, 40.12], [2.74, 4.91, 39.88], [0.65, 1.91, 39.78], [-1.83, 5.97, 39.55], [-0.93, 0.94, 39.49], [-0.13, 3.59, 38.77], [0.32, 7.79, 38.57], [-3.22, 4.36, 37.85], [2.0, 5.41, 37.83], [3.8, 6.42, 37.54], [1.73, 3.43, 37.46], [-1.41, 3.63, 37.19], [0.82, 6.72, 37.11], [-1.68, 1.64, 36.82], [-0.77, 5.74, 36.8], [-0.0, 8.4, 36.09], [0.48, 3.45, 35.89], [1.24, 6.1, 35.17], [-2.14, 4.12, 35.16], [-0.34, 5.12, 34.87], [-2.42, 2.13, 34.78], [3.05, 5.37, 34.51], [0.98, 2.38, 34.43], [-1.53, 6.43, 34.15], [-0.61, 1.4, 34.13], [0.16, 4.06, 33.41], [0.63, 8.23, 33.21], [-2.9, 4.81, 32.5], [2.32, 5.86, 32.48], [-0.18, 0.78, 32.19], [2.05, 3.87, 32.11], [-1.09, 4.07, 31.84], [1.13, 7.17, 31.76], [-1.37, 2.09, 31.47], [-0.45, 6.19, 31.45], [0.36, 8.85, 30.75], [0.8, 3.91, 30.49], [1.57, 6.52, 29.81], [-1.8, 4.58, 29.78], [0.01, 5.55, 29.5], [-2.02, 2.58, 29.5], [3.37, 5.81, 29.16], [1.32, 2.82, 29.05], [-1.17, 6.93, 28.84], [-0.26, 1.84, 28.8], [0.45, 4.54, 27.95], [-3.36, 2.63, 28.02], [-2.54, 5.38, 27.15], [2.61, 6.32, 27.11], [0.07, 1.21, 26.85], [2.3, 4.38, 26.71], [-0.92, 4.47, 26.45], [1.41, 7.83, 26.53], [-1.08, 2.5, 26.17], [-0.08, 6.76, 25.95], [-3.64, 3.21, 25.58]], "relaxed_positions_A": [[-4.31, 5.62, 7.29], [-2.15, 10.49, 6.56], [-2.15, 9.14, 8.83], [-4.31, 7.61, 8.93], [-4.3, 12.16, 11.08], [-2.15, 10.63, 11.03], [-2.15, 9.13, 13.2], [-4.3, 7.61, 13.2], [-4.3, 6.09, 15.35], [-2.15, 10.65, 15.35], [-2.15, 9.13, 17.5], [-4.3, 7.61, 17.5], [-4.36, 6.07, 19.66], [-2.2, 10.63, 19.62], [-2.22, 8.84, 21.53], [-4.42, 7.49, 21.89], [-4.47, 5.71, 23.92], [-2.22, 10.26, 23.67], [-4.31, 11.7, 7.29], [2.15, 4.4, 6.56], [2.15, 3.06, 8.83], [-0.0, 1.53, 8.93], [0.0, 6.07, 11.08], [2.15, 4.55, 11.03], [-6.45, 9.13, 13.2], [0.0, 1.52, 13.2], [0.0, 0.0, 15.35], [2.15, 4.56, 15.35], [2.15, 3.04, 17.5], [0.0, 1.52, 17.5], [4.28, 6.11, 19.66], [2.17, 4.53, 19.69], [2.13, 3.04, 21.87], [-0.02, 1.55, 21.82], [-4.28, 11.88, 23.65], [2.0, 4.64, 24.01], [-0.01, 5.62, 7.29], [-2.15, 4.4, 6.56], [-2.15, 3.06, 8.83], [-0.0, 7.61, 8.93], [-4.3, 6.07, 11.08], [-2.15, 4.55, 11.03], [-2.15, 3.04, 13.2], [0.0, 7.61, 13.2], [0.0, 6.09, 15.35], [-2.15, 4.56, 15.35], [-2.15, 3.04, 17.5], [0.0, 7.61, 17.5], [0.07, 6.1, 19.67], [-2.12, 4.65, 19.61], [-2.05, 3.23, 21.8], [0.14, 7.75, 21.73], [0.04, 6.43, 23.95], [-1.99, 4.87, 23.84], [-4.33, 10.37, 43.85], [-7.83, 6.97, 43.16], [-2.62, 7.86, 43.18], [-0.64, 8.84, 42.91], [-2.81, 5.93, 42.69], [-6.21, 6.15, 42.38], [-3.69, 9.23, 42.59], [-1.96, 10.26, 42.38], [-5.36, 8.18, 42.23], [-4.54, 10.97, 41.38], [-4.19, 6.01, 41.26], [-3.36, 8.68, 40.55], [-6.77, 6.67, 40.45], [-4.94, 7.72, 40.25], [-2.77, 10.75, 40.13], [-1.57, 7.96, 39.89], [-3.66, 4.96, 39.79], [-6.15, 9.02, 39.56], [-5.25, 3.99, 39.5], [-4.45, 6.65, 38.78], [-4.0, 10.84, 38.58], [-7.54, 7.41, 37.86], [-2.32, 8.46, 37.85], [-0.52, 9.47, 37.56], [-2.59, 6.48, 37.47], [-5.73, 6.68, 37.2], [-3.5, 9.77, 37.12], [-6.0, 4.69, 36.84], [-5.09, 8.79, 36.82], [-4.32, 11.45, 36.1], [-3.84, 6.5, 35.9], [-3.08, 9.15, 35.19], [-6.46, 7.17, 35.17], [-4.66, 8.17, 34.88], [-6.73, 5.18, 34.8], [-1.27, 8.42, 34.53], [-3.34, 5.43, 34.45], [-5.84, 9.48, 34.16], [-4.93, 4.45, 34.14], [-4.16, 7.11, 33.42], [-3.68, 11.29, 33.23], [-7.22, 7.86, 32.51], [-2.0, 8.91, 32.49], [-4.5, 3.83, 32.21], [-2.27, 6.93, 32.12], [-5.41, 7.13, 31.85], [-3.18, 10.22, 31.77], [-5.68, 5.14, 31.48], [-4.77, 9.24, 31.47], [-4.0, 11.89, 30.76], [-3.53, 6.96, 30.56], [-2.73, 9.61, 29.84], [-6.12, 7.6, 29.79], [-4.31, 8.63, 29.54], [-6.41, 5.62, 29.44], [-0.9, 8.93, 29.23], [-2.99, 5.9, 29.11], [-5.52, 9.92, 28.85], [-4.59, 4.94, 28.77], [-3.73, 7.58, 28.1], [-7.66, 5.64, 27.9], [-6.92, 8.36, 27.12], [-1.66, 9.44, 27.05], [-4.2, 4.41, 26.82], [-1.69, 7.39, 26.93], [-5.11, 7.67, 26.67], [-3.06, 10.6, 26.42], [-5.0, 5.87, 25.96], [-4.46, 9.55, 26.28], [-7.99, 6.2, 25.49], [-0.02, 7.33, 43.85], [-3.53, 3.93, 43.16], [1.69, 4.82, 43.18], [3.66, 5.8, 42.91], [1.49, 2.89, 42.69], [-1.9, 3.11, 42.38], [0.61, 6.19, 42.59], [2.34, 7.21, 42.38], [-1.05, 5.14, 42.23], [-0.23, 7.93, 41.38], [0.11, 2.96, 41.26], [0.94, 5.64, 40.55], [-2.47, 3.63, 40.45], [-0.64, 4.68, 40.25], [1.53, 7.7, 40.13], [2.73, 4.92, 39.89], [0.64, 1.92, 39.79], [-1.85, 5.98, 39.56], [-0.95, 0.95, 39.5], [-0.15, 3.6, 38.78], [0.3, 7.79, 38.58], [-3.23, 4.37, 37.86], [1.99, 5.42, 37.85], [3.79, 6.43, 37.56], [1.71, 3.43, 37.47], [-1.43, 3.63, 37.2], [0.8, 6.73, 37.12], [-1.7, 1.65, 36.84], [-0.78, 5.75, 36.82], [-0.02, 8.4, 36.1], [0.46, 3.46, 35.9], [1.23, 6.11, 35.19], [-2.16, 4.12, 35.17], [-0.36, 5.13, 34.88], [-2.43, 2.14, 34.8], [3.04, 5.38, 34.53], [0.96, 2.39, 34.45], [-1.54, 6.44, 34.16], [-0.62, 1.41, 34.14], [0.14, 4.06, 33.42], [0.62, 8.24, 33.23], [-2.92, 4.81, 32.51], [2.3, 5.87, 32.49], [-0.2, 0.79, 32.21], [2.03, 3.88, 32.12], [-1.11, 4.08, 31.85], [1.12, 7.18, 31.77], [-1.38, 2.1, 31.48], [-0.46, 6.2, 31.47], [0.34, 8.86, 30.78], [0.79, 3.92, 30.51], [1.56, 6.54, 29.84], [-1.81, 4.58, 29.81], [0.01, 5.55, 29.5], [-2.02, 2.59, 29.5], [3.37, 5.81, 29.16], [1.31, 2.82, 29.06], [-1.17, 6.93, 28.86], [-0.27, 1.84, 28.82], [0.44, 4.54, 27.97], [-3.36, 2.63, 28.03], [-2.53, 5.38, 27.17], [2.62, 6.31, 27.14], [0.07, 1.19, 26.85], [2.29, 4.37, 26.69], [-0.91, 4.48, 26.4], [1.42, 7.84, 26.54], [-1.08, 2.49, 26.18], [-0.06, 6.77, 25.95], [-3.63, 3.22, 25.6]], "largest_force_eV_per_A": 0.048}, "notes_on_the_results": {"warnings": ["ZnTiO₃'s bare levels, and so the dipole, are those of its partly filled plane, and may be far from a real surface's. So may the line-up, where the crystals hardly bond."]}, "run_times": ["structure search with the learned potential PET-MAD and D3 (194 atoms): 374 s on 16 vCPUs (AMD EPYC).", "r²SCAN+rVV10 potentials and edges of a bulk crystal in our DFT code, 2 runs (2 to 10 atoms): 4 to 10 s each on 16 vCPUs (AMD EPYC).", "HSE06 band edges of a bulk crystal in our DFT code, 2 runs (2 to 10 atoms): 10 to 26 s each on 16 vCPUs (AMD EPYC, Intel Xeon).", "r²SCAN+rVV10 relaxation of a slab in our DFT code, 3 runs (54 to 194 atoms): 31 to 511 s each on 16 vCPUs (AMD EPYC).", "r²SCAN+rVV10 single point of a slab in our DFT code, 3 runs (54 to 194 atoms): 35 to 271 s each on 16 vCPUs (AMD EPYC)."]}